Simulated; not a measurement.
{"subject": "Diffusion of Cl along the Σ5 (310)[001] symmetric tilt boundary of Ag (fcc)", "series": ["Solutes and the host's own atoms diffusing along the Σ5 (310)[001] symmetric tilt boundary of Ag (fcc), in which the moving element changes", "Diffusion of Cl along grain boundaries of Ag (fcc), in which the boundary changes", "Diffusion of Cl along the Σ5 (310)[001] symmetric tilt boundary of metals, in which the host changes"], "method": "Plane-wave PAW r²SCAN, at a cutoff of 420 eV, with no spin–orbit coupling, zero-point energy, tunnelling or entropy. The periodic cell has 160 sites and one defect, 10.5 Å from its images. Its size is fixed, as are the atoms at its second boundary, 13.4 Å away. The perfect crystal's cell has 108 sites, and meshes that are about as dense. A learned potential proposed the defect's forms and the hops between them, some of several atoms at once, within about 4.5 Å of the boundary. An optimiser of ours then relaxed on r²SCAN's forces the forms that might be lowest, and the forms and saddles of the lowest routes, aiming at 0.03 eV/Å, on 4 k-points and with a Gaussian smearing of 0.25 eV. Those runs had no spin. It passed by those of the host's hops that the potential, corrected by the case's DFT results, put about 0.3 eV or more under their route's top. Hops in which atoms pass from site to site in a ring round the cell were left out. Each relaxed hop was traced from end to end, in steps that move no atom by more than about 1 Å, so a short one may have no points but its ends and its top. No frequencies were calculated. Each energy is a single point on 19 k-points, with a search for lower electronic states, extrapolated from a smearing of 0.15 eV. There the program solves a few k-points and interpolates to the rest, and the search's trials take a coarser mesh. The other methods are such single points on r²SCAN's deciding structures, on 19 k-points, scaled to their own volume of Ag: PBEsol (390 eV, lengths × 0.9869) and RPBE (390 eV, lengths × 1.0255). Lengths, charges and moments are r²SCAN's. A route is a chain of hops that carries Cl on without end, at least partly along the named direction, and its migration barrier is its highest point over that defect's lowest form. A guest and its vacancy or extra atom travel together, within about half the cell's width, so routes on which they part are left out. Each activation energy counts from the lowest state in its own cell, so where the boundary binds the mover it can have a higher one than the crystal and still carry more. An activation energy adds the cost of forming that defect from the lowest state of Cl in the same cell, with the host's atoms taken from or given to the perfect crystal.", "known_errors": "In random cases without a gap, a second search, twice as hard and on another potential, changed the easiest direction's value by 0.03 eV on average (2% of the mean value), and by over 0.1 eV in 4 of 32, and the other direction's by 0.02 eV on average (1% of the mean value), and by over 0.1 eV in 3 of 32. In tests, mostly of metals' grain boundaries, a new search in a cell of about twice the area changed the easiest direction's value by 0.15 eV on average (8% of the mean value), and by over 0.1 eV in 7 of 12, and the other direction's by 0.13 eV on average (6% of the mean value), and by over 0.1 eV in 3 of 11. One ordered boundary or interface at 0 K isn't a real one, which is more disordered and has many routes.", "lab_check": "This sort missed its lab check, of activation energies in metals. Differences between guests in one metal were off by 0.41 eV, or 148% of their measured size. Differences between metals' self-diffusion were off by 0.50 eV, or 54% of their measured size. Most guests' measurements are of the triple product, which includes segregation, and were compared with the route's top over the guest in the perfect crystal. The median of three of our higher-energy boundaries stood for a polycrystal. Each was taken in its easiest direction, though a real polycrystal needs the harder ones too.", "clean_boundary": {"method": "r²SCAN", "crystal": "fcc", "sigma": 5, "disorientation_deg": 36.87, "energy_J_m2": 0.552, "excess_volume_A": 0.39, "work_of_separation_J_m2": 1.64, "roomiest_hole_radius_A": 2.33, "roomiest_hole_radius_in_the_bulk_A": 2.05, "repeat_in_coincidence_cells": 1, "found_by": "A search of 2,665 trials on interatomic potentials, ranked by the learned PET-MAD, varied the grains' slide, the boundary's number of atoms and its repeat, at the crystal's composition. r²SCAN relaxed the lowest candidates, and this is the lowest of those that ended soundly, or the simplest that ties with it."}, "in_the_perfect_crystal": [{"defect": "Cl on a site", "searched": {"PET-MAD": {"starts": 5, "forms": 1}, "r²SCAN": {"forms": 1}}, "forms": [{"form": "A", "Cl": {"neighbours_A": {"Ag": [2.96, 2.96, 2.96, 2.96, 2.96, 2.96, 2.96, 2.96, 2.96, 2.97, 2.97, 2.97]}, "next_atom_beyond_those_A": 4.1, "Voronoi_volume_A3": 18.4, "from_the_nearest_Ag_site_A": 0.01, "Bader_charge_e": -0.58}, "over_the_lowest_form_eV": {"r²SCAN": 0.0}}], "lowest_form_over_the_lowest_state_of_Cl_here_eV": {"r²SCAN": 0.0, "PBEsol": 0.0, "RPBE": 0.0}}, {"defect": "Cl in place of Ag, with one Ag vacancy", "searched": {"PET-MAD": {"starts": 20, "forms": 6, "paths": 16}, "r²SCAN": {"forms": 2, "paths": 1, "further_tops_looked_at": 3}}, "forms": [{"form": "A", "Cl": {"neighbours_A": {"Ag": [2.67, 2.67, 2.67, 2.67]}, "next_atom_beyond_those_A": 3.08, "Voronoi_volume_A3": 21.9, "from_the_nearest_Ag_site_A": 0.98, "Bader_charge_e": -0.58}, "emptiest_Ag_site_before_it_was_emptied": {"neighbours_A": {"Ag": [2.9, 2.9, 2.9, 2.9, 2.9, 2.9, 2.9, 2.9, 2.9, 2.9, 2.9, 2.9]}, "next_atom_beyond_those_A": 4.11, "Voronoi_volume_A3": 17.3}, "nearest_atom_to_that_site_now_A": 1.92, "Cl_to_that_A": 1.92, "over_the_lowest_form_eV": {"r²SCAN": 0.0}}, {"form": "B", "Cl": {"neighbours_A": {"Ag": [2.94, 2.94, 2.95, 2.95, 2.95, 2.95, 2.96, 2.96, 2.97, 2.97, 3.01, 3.02]}, "next_atom_beyond_those_A": 4.1, "Voronoi_volume_A3": 18.4, "from_the_nearest_Ag_site_A": 0.03, "Bader_charge_e": -0.58}, "emptiest_Ag_site_before_it_was_emptied": {"neighbours_A": {"Ag": [2.9, 2.9, 2.9, 2.9, 2.9, 2.9, 2.9, 2.9, 2.9, 2.9, 2.9, 2.9]}, "next_atom_beyond_those_A": 4.11, "Voronoi_volume_A3": 17.3}, "nearest_atom_to_that_site_now_A": 2.81, "Cl_to_that_A": 5.06, "over_the_lowest_form_eV": {"r²SCAN": 0.41}}], "lowest_form_over_the_lowest_state_of_Cl_here_eV": {"r²SCAN": 0.43, "PBEsol": 0.57, "RPBE": 0.26}, "main_hops": [{"hop": 1, "between_forms": ["A", "B"], "atoms_that_move_A": [["Ag", 2.78], ["Cl", 1.01]], "Cl_at_the_top": {"neighbours_A": {"Ag": [2.75, 2.76, 2.78, 2.88, 2.96, 3.02, 3.13, 3.15, 3.17, 3.23, 3.32, 3.34]}, "next_atom_beyond_those_A": 3.81, "Voronoi_volume_A3": 19.6, "Bader_charge_e": -0.58}, "top_over_its_two_ends_eV": {"r²SCAN": [0.73, 0.32]}, "top_over_the_lowest_form_eV": {"r²SCAN": 0.73}}], "lowest_route_in_any_direction": {"hops_in_a_repeat": 7, "repeat_A": 2.9, "highest_hop": 1, "migration_barrier_eV": {"r²SCAN": 0.73, "PBEsol": 0.84, "RPBE": 0.65}}}, {"defect": "Cl as an interstitial, or on a site beside an interstitial Ag atom", "searched": {"PET-MAD": {"starts": 45, "forms": 4, "paths": 27}, "r²SCAN": {"forms": 1, "paths": 1, "further_tops_looked_at": 4}}, "forms": [{"form": "A", "Cl": {"neighbours_A": {"Ag": [2.49, 2.5, 2.5, 2.5, 2.5, 2.51]}, "next_atom_beyond_those_A": 3.55, "Voronoi_volume_A3": 15.3, "from_the_nearest_Ag_site_A": 2.03, "Bader_charge_e": -0.57}, "over_the_lowest_form_eV": {"r²SCAN": 0.0}}], "lowest_form_over_the_lowest_state_of_Cl_here_eV": {"r²SCAN": 2.04, "PBEsol": 2.28, "RPBE": 1.73}, "main_hops": [{"hop": 1, "between_forms": ["A", "A"], "atoms_that_move_A": [["Cl", 2.9]], "Cl_at_the_top": {"neighbours_A": {"Ag": [2.36, 2.36, 2.37, 2.53]}, "next_atom_beyond_those_A": 3.07, "Voronoi_volume_A3": 16.5, "Bader_charge_e": -0.54}, "top_over_its_two_ends_eV": {"r²SCAN": [0.27, 0.27]}, "top_over_the_lowest_form_eV": {"r²SCAN": 0.27}}], "lowest_route_in_any_direction": {"hops_in_a_repeat": 1, "repeat_A": 2.9, "highest_hop": 1, "migration_barrier_eV": {"r²SCAN": 0.27, "PBEsol": 0.27, "RPBE": 0.2}}}], "at_the_boundary": [{"defect": "Cl on a site", "searched": {"PET-MAD": {"starts": 24, "forms": 8}, "r²SCAN": {"forms": 2}}, "forms": [{"form": "A", "Cl": {"height_A": 1.19, "neighbours_A": {"Ag": [2.54, 2.66, 2.85, 2.9, 3.06, 3.11, 3.15, 3.21, 3.26, 3.37]}, "next_atom_beyond_those_A": 3.74, "Voronoi_volume_A3": 20.5, "from_the_nearest_Ag_site_A": 0.41, "Bader_charge_e": -0.59}, "over_the_lowest_form_eV": {"r²SCAN": 0.0}}, {"form": "B", "Cl": {"height_A": 0.01, "neighbours_A": {"Ag": [2.85, 2.87, 2.87, 2.88]}, "next_atom_beyond_those_A": 3.26, "Voronoi_volume_A3": 22.7, "from_the_nearest_Ag_site_A": 0.42, "Bader_charge_e": -0.59}, "over_the_lowest_form_eV": {"r²SCAN": 0.09}}], "lowest_form_over_the_lowest_state_of_Cl_here_eV": {"r²SCAN": 0.0, "PBEsol": 0.0, "RPBE": 0.0}}, {"defect": "Cl in place of Ag, with one Ag vacancy", "searched": {"PET-MAD": {"starts": 173, "forms": 124, "paths": 365}, "r²SCAN": {"forms": 13, "paths": 13, "further_tops_looked_at": 17}}, "forms": [{"form": "A", "Cl": {"height_A": 0.04, "neighbours_A": {"Ag": [2.72, 2.72, 2.87]}, "next_atom_beyond_those_A": 3.18, "Voronoi_volume_A3": 24.8, "from_the_nearest_Ag_site_A": 1.34, "Bader_charge_e": -0.61}, "emptiest_Ag_site_before_it_was_emptied": {"height_A": 1.32, "neighbours_A": {"Ag": [2.65, 2.78, 2.81, 2.81, 2.81, 2.9, 2.9, 2.91, 3.03, 3.03]}, "next_atom_beyond_those_A": 3.94, "Voronoi_volume_A3": 18.1}, "nearest_atom_to_that_site_now_A": 1.41, "Cl_to_that_A": 1.41, "over_the_lowest_form_eV": {"r²SCAN": 0.0}}, {"form": "B", "Cl": {"height_A": 1.34, "neighbours_A": {"Ag": [2.74, 2.75, 2.77, 2.87, 2.88, 2.96]}, "next_atom_beyond_those_A": 3.53, "Voronoi_volume_A3": 23.2, "from_the_nearest_Ag_site_A": 1.21, "Bader_charge_e": -0.6}, "emptiest_Ag_site_before_it_was_emptied": {"height_A": 2.43, "neighbours_A": {"Ag": [2.77, 2.78, 2.89, 2.89, 2.9, 2.9, 2.92, 2.92, 2.93, 2.93, 3.27, 3.27]}, "next_atom_beyond_those_A": 4.09, "Voronoi_volume_A3": 17.9}, "nearest_atom_to_that_site_now_A": 1.73, "Cl_to_that_A": 1.73, "over_the_lowest_form_eV": {"r²SCAN": 0.06}}, {"form": "C", "Cl": {"height_A": 1.43, "neighbours_A": {"Ag": [2.65, 2.72, 2.74, 2.8, 3.03, 3.06]}, "next_atom_beyond_those_A": 3.44, "Voronoi_volume_A3": 23.0, "from_the_nearest_Ag_site_A": 1.04, "Bader_charge_e": -0.59}, "emptiest_Ag_site_before_it_was_emptied": {"height_A": 3.12, "neighbours_A": {"Ag": [2.81, 2.81, 2.87, 2.88, 2.88, 2.89, 2.89, 2.92, 2.94, 2.94, 2.95, 3.32]}, "next_atom_beyond_those_A": 4.07, "Voronoi_volume_A3": 17.6}, "nearest_atom_to_that_site_now_A": 2.03, "Cl_to_that_A": 2.03, "over_the_lowest_form_eV": {"r²SCAN": 0.16}}, {"form": "D", "Cl": {"height_A": 1.03, "neighbours_A": {"Ag": [2.74, 2.75, 2.84, 2.85, 2.85]}, "next_atom_beyond_those_A": 3.42, "Voronoi_volume_A3": 23.3, "from_the_nearest_Ag_site_A": 1.44, "Bader_charge_e": -0.6}, "emptiest_Ag_site_before_it_was_emptied": {"height_A": 0.0, "neighbours_A": {"Ag": [2.77, 2.77, 2.8, 2.8, 2.8, 2.8, 2.91, 2.91, 2.95, 2.95]}, "next_atom_beyond_those_A": 3.98, "Voronoi_volume_A3": 17.5}, "nearest_atom_to_that_site_now_A": 1.44, "Cl_to_that_A": 1.44, "over_the_lowest_form_eV": {"r²SCAN": 0.4}}, {"form": "E", "Cl": {"height_A": 1.09, "neighbours_A": {"Ag": [2.55, 2.62, 2.71, 2.72, 2.94]}, "next_atom_beyond_those_A": 3.28, "Voronoi_volume_A3": 20.9, "from_the_nearest_Ag_site_A": 0.78, "Bader_charge_e": -0.59}, "emptiest_Ag_site_before_it_was_emptied": {"height_A": 1.32, "neighbours_A": {"Ag": [2.65, 2.78, 2.81, 2.81, 2.81, 2.9, 2.9, 2.91, 3.03, 3.03]}, "next_atom_beyond_those_A": 3.94, "Voronoi_volume_A3": 18.1}, "nearest_atom_to_that_site_now_A": 2.35, "Cl_to_that_A": 3.48, "over_the_lowest_form_eV": {"r²SCAN": 0.41}}, {"form": "F", "Cl": {"height_A": 0.07, "neighbours_A": {"Ag": [2.63, 2.71, 2.89, 2.91, 2.93, 2.95, 3.0, 3.01]}, "next_atom_beyond_those_A": 3.45, "Voronoi_volume_A3": 19.5, "from_the_nearest_Ag_site_A": 0.56, "Bader_charge_e": -0.6}, "emptiest_Ag_site_before_it_was_emptied": {"height_A": 1.32, "neighbours_A": {"Ag": [2.65, 2.78, 2.81, 2.81, 2.81, 2.9, 2.9, 2.91, 3.03, 3.03]}, "next_atom_beyond_those_A": 3.94, "Voronoi_volume_A3": 18.1}, "nearest_atom_to_that_site_now_A": 2.36, "Cl_to_that_A": 3.57, "over_the_lowest_form_eV": {"r²SCAN": 0.7}}], "lowest_form_over_the_lowest_state_of_Cl_here_eV": {"r²SCAN": 0.17, "PBEsol": 0.23, "RPBE": 0.07}, "main_hops": [{"hop": 1, "between_forms": ["B", "C"], "atoms_that_move_A": [["Ag", 2.95], ["Cl", 1.28]], "Cl_at_the_top": {"height_A": 1.22, "neighbours_A": {"Ag": [2.54, 2.57, 2.65, 2.91, 3.0, 3.09]}, "next_atom_beyond_those_A": 3.37, "Voronoi_volume_A3": 20.7, "Bader_charge_e": -0.59}, "top_over_its_two_ends_eV": {"r²SCAN": [0.58, 0.48]}, "top_over_the_lowest_form_eV": {"r²SCAN": 0.64}}, {"hop": 2, "between_forms": ["E", "C"], "atoms_that_move_A": [["Ag", 2.63]], "Ag_at_the_top": {"height_A": 2.32, "neighbours_A": {"Ag": [2.66, 2.72, 2.84, 3.01, 3.13, 3.27], "Cl": [2.68]}, "next_atom_beyond_those_A": 3.48, "Voronoi_volume_A3": 21.8, "Bader_charge_e": 0.12}, "top_over_its_two_ends_eV": {"r²SCAN": [0.3, 0.55]}, "top_over_the_lowest_form_eV": {"r²SCAN": 0.71}}, {"hop": 3, "between_forms": ["one that isn't listed", "one that isn't listed"], "atoms_that_move_A": [["Cl", 1.95], ["Ag", 1.83], ["Ag", 1.63]], "Cl_at_the_top": {"height_A": 0.47, "neighbours_A": {"Ag": [2.63, 2.65, 2.72, 2.82, 2.85]}, "next_atom_beyond_those_A": 3.21, "Voronoi_volume_A3": 21.5, "Bader_charge_e": -0.59}, "top_over_the_lowest_form_eV": {"r²SCAN": 0.75}}, {"hop": 4, "between_forms": ["E", "one that isn't listed"], "atoms_that_move_A": [["Ag", 3.08], ["Cl", 1.15]], "Cl_at_the_top": {"height_A": 1.29, "neighbours_A": {"Ag": [2.59, 2.74, 2.76, 2.98, 2.98, 3.02, 3.02, 3.04, 3.28, 3.41]}, "next_atom_beyond_those_A": 3.84, "Voronoi_volume_A3": 20.0, "Bader_charge_e": -0.59}, "top_over_the_lowest_form_eV": {"r²SCAN": 0.77}}, {"hop": 5, "between_forms": ["one that isn't listed", "one that isn't listed"], "atoms_that_move_A": [["Ag", 2.76]], "Ag_at_the_top": {"height_A": 2.0, "neighbours_A": {"Ag": [2.68, 2.73, 2.85, 2.89, 2.9, 2.94, 2.96, 3.24, 3.28, 3.31]}, "next_atom_beyond_those_A": 3.66, "Voronoi_volume_A3": 20.9, "Bader_charge_e": 0.01}, "top_over_the_lowest_form_eV": {"r²SCAN": 0.79}}, {"hop": 6, "between_forms": ["F", "D"], "atoms_that_move_A": [["Ag", 2.72], ["Cl", 1.06]], "Cl_at_the_top": {"height_A": 0.1, "neighbours_A": {"Ag": [2.72, 2.73, 2.84, 2.86, 2.86, 2.9, 2.91, 2.91]}, "next_atom_beyond_those_A": 3.34, "Voronoi_volume_A3": 18.9, "Bader_charge_e": -0.59}, "top_over_its_two_ends_eV": {"r²SCAN": [0.12, 0.42]}, "top_over_the_lowest_form_eV": {"r²SCAN": 0.82}}], "lowest_route_along_[001]": {"hops_in_a_repeat": 5, "repeat_A": {"[001]": 4.11, "[1-30]": 0.0}, "highest_hop": 2, "migration_barrier_eV": {"r²SCAN": 0.71, "PBEsol": 0.76, "RPBE": 0.63}}, "lowest_route_along_[1-30]": {"hops_in_a_repeat": 10, "repeat_A": {"[001]": 0.0, "[1-30]": 6.49}, "highest_hop": 6, "migration_barrier_eV": {"r²SCAN": 0.82, "PBEsol": 0.93, "RPBE": 0.76}}}, {"defect": "Cl as an interstitial, or on a site beside an interstitial Ag atom", "searched": {"PET-MAD": {"starts": 138, "forms": 53, "paths": 701}, "r²SCAN": {"forms": 10, "paths": 10, "further_tops_looked_at": 6}}, "forms": [{"form": "A", "Cl": {"height_A": 1.03, "neighbours_A": {"Ag": [2.63, 2.64, 2.67, 2.69, 2.89, 2.98]}, "next_atom_beyond_those_A": 3.37, "Voronoi_volume_A3": 20.1, "from_the_nearest_Ag_site_A": 0.97, "Bader_charge_e": -0.58}, "Ag_atom_farthest_off_a_site": {"height_A": 0.33, "neighbours_A": {"Ag": [2.65, 2.69, 2.72, 2.73, 2.79, 2.82, 2.89, 2.95, 2.99], "Cl": [2.89]}, "next_atom_beyond_those_A": 3.67, "Voronoi_volume_A3": 16.9, "from_the_nearest_Ag_site_A": 2.15}, "Cl_to_that_A": 2.89, "host_atoms_well_off_their_sites": 1, "over_the_lowest_form_eV": {"r²SCAN": 0.0}}, {"form": "B", "Cl": {"height_A": 1.05, "neighbours_A": {"Ag": [2.52, 2.54, 2.55, 2.93, 2.95, 2.98, 2.99, 3.13]}, "next_atom_beyond_those_A": 3.68, "Voronoi_volume_A3": 18.9, "from_the_nearest_Ag_site_A": 1.09, "Bader_charge_e": -0.57}, "Ag_atom_farthest_off_a_site": {"height_A": 0.3, "neighbours_A": {"Cl": [2.54], "Ag": [2.62, 2.78, 2.79, 2.83, 2.88, 2.93, 2.97, 3.01, 3.13]}, "next_atom_beyond_those_A": 3.75, "Voronoi_volume_A3": 18.0, "from_the_nearest_Ag_site_A": 1.92}, "Cl_to_that_A": 2.54, "host_atoms_well_off_their_sites": 2, "over_the_lowest_form_eV": {"r²SCAN": 0.38}}, {"form": "C", "Cl": {"height_A": 1.09, "neighbours_A": {"Ag": [2.62, 2.67, 2.78, 2.86, 2.97, 3.01, 3.18, 3.21]}, "next_atom_beyond_those_A": 3.62, "Voronoi_volume_A3": 21.0, "from_the_nearest_Ag_site_A": 1.02, "Bader_charge_e": -0.59}, "Ag_atom_farthest_off_a_site": {"height_A": 0.46, "neighbours_A": {"Ag": [2.65, 2.68, 2.77, 2.77, 2.82, 2.83, 2.85, 3.0, 3.16], "Cl": [2.97]}, "next_atom_beyond_those_A": 3.58, "Voronoi_volume_A3": 17.6, "from_the_nearest_Ag_site_A": 2.07}, "Cl_to_that_A": 2.97, "host_atoms_well_off_their_sites": 4, "over_the_lowest_form_eV": {"r²SCAN": 0.45}}, {"form": "D", "Cl": {"height_A": 1.15, "neighbours_A": {"Ag": [2.73, 2.74, 2.79, 2.8, 2.84, 2.99, 3.28, 3.29, 3.32, 3.33, 3.35]}, "next_atom_beyond_those_A": 3.47, "Voronoi_volume_A3": 19.8, "from_the_nearest_Ag_site_A": 1.09, "Bader_charge_e": -0.58}, "Ag_atom_farthest_off_a_site": {"height_A": 1.89, "neighbours_A": {"Ag": [2.71, 2.74, 2.76, 2.79, 2.81, 2.83, 2.83, 3.05, 3.09, 3.2, 3.49]}, "next_atom_beyond_those_A": 3.88, "Voronoi_volume_A3": 18.2, "from_the_nearest_Ag_site_A": 1.58}, "Cl_to_that_A": 4.38, "host_atoms_well_off_their_sites": 3, "over_the_lowest_form_eV": {"r²SCAN": 0.58}}], "lowest_form_over_the_lowest_state_of_Cl_here_eV": {"r²SCAN": 0.21, "PBEsol": 0.23, "RPBE": 0.24}, "main_hops": [{"hop": 1, "between_forms": ["A", "A"], "atoms_that_move_A": [["Cl", 2.53], ["Ag", 2.17], ["Ag", 2.17], ["Ag", 0.81], ["Ag", 0.81]], "Cl_at_the_top": {"height_A": 0.65, "neighbours_A": {"Ag": [2.52, 2.65, 2.69, 2.76, 2.76, 2.93, 2.93]}, "next_atom_beyond_those_A": 3.31, "Voronoi_volume_A3": 18.3, "Bader_charge_e": -0.58}, "top_over_its_two_ends_eV": {"r²SCAN": [0.36, 0.36]}, "top_over_the_lowest_form_eV": {"r²SCAN": 0.36}}, {"hop": 2, "between_forms": ["A", "B"], "atoms_that_move_A": [["Ag", 1.96], ["Cl", 0.96]], "Cl_at_the_top": {"height_A": 1.37, "neighbours_A": {"Ag": [2.54, 2.55, 2.63, 2.75, 2.86, 3.08]}, "next_atom_beyond_those_A": 3.2, "Voronoi_volume_A3": 18.8, "Bader_charge_e": -0.57}, "top_over_its_two_ends_eV": {"r²SCAN": [0.42, 0.04]}, "top_over_the_lowest_form_eV": {"r²SCAN": 0.42}}, {"hop": 3, "between_forms": ["one that isn't listed", "one that isn't listed"], "atoms_that_move_A": [["Ag", 2.21], ["Ag", 2.21], ["Cl", 0.94]], "Cl_at_the_top": {"height_A": 1.7, "neighbours_A": {"Ag": [2.66, 2.7, 2.72, 2.74, 2.8, 2.85, 2.89]}, "next_atom_beyond_those_A": 3.25, "Voronoi_volume_A3": 18.4, "Bader_charge_e": -0.58}, "top_over_the_lowest_form_eV": {"r²SCAN": 0.57}}, {"hop": 4, "between_forms": ["A", "one that isn't listed"], "atoms_that_move_A": [["Cl", 2.06], ["Ag", 2.02], ["Ag", 1.92], ["Ag", 1.74]], "Cl_at_the_top": {"height_A": 1.54, "neighbours_A": {"Ag": [2.61, 2.69, 2.69, 2.82, 2.86, 3.15]}, "next_atom_beyond_those_A": 3.47, "Voronoi_volume_A3": 20.9, "Bader_charge_e": -0.57}, "top_over_the_lowest_form_eV": {"r²SCAN": 0.57}}, {"hop": 5, "between_forms": ["D", "one that isn't listed"], "atoms_that_move_A": [["Ag", 1.51], ["Ag", 1.5], ["Cl", 1.12], ["Ag", 1.01]], "Cl_at_the_top": {"height_A": 1.31, "neighbours_A": {"Ag": [2.75, 2.79, 2.82, 2.82, 2.87, 2.88, 3.14, 3.31, 3.34, 3.41]}, "next_atom_beyond_those_A": 3.59, "Voronoi_volume_A3": 20.2, "Bader_charge_e": -0.58}, "top_over_the_lowest_form_eV": {"r²SCAN": 0.62}}, {"hop": 6, "between_forms": ["C", "D"], "atoms_that_move_A": [["Ag", 1.94], ["Cl", 1.37], ["Ag", 0.86]], "Cl_at_the_top": {"height_A": 1.05, "neighbours_A": {"Ag": [2.68, 2.7, 2.72, 2.76, 2.87]}, "next_atom_beyond_those_A": 3.18, "Voronoi_volume_A3": 20.3, "Bader_charge_e": -0.59}, "top_over_its_two_ends_eV": {"r²SCAN": [0.2, 0.07]}, "top_over_the_lowest_form_eV": {"r²SCAN": 0.65}}], "lowest_route_along_[001]": {"hops_in_a_repeat": 3, "repeat_A": {"[001]": 4.11, "[1-30]": 0.0}, "highest_hop": 2, "migration_barrier_eV": {"r²SCAN": 0.42, "PBEsol": 0.44, "RPBE": 0.37}}, "lowest_route_along_[1-30]": {"hops_in_a_repeat": 9, "repeat_A": {"[001]": 0.0, "[1-30]": 6.49}, "highest_hop": 6, "migration_barrier_eV": {"r²SCAN": 0.65, "PBEsol": 0.78, "RPBE": 0.57}}}], "result": {"in the perfect crystal": {"carried_in_r²SCAN_by": "Cl in place of Ag, with one Ag vacancy", "activation_energy_eV": {"r²SCAN": 1.15, "PBEsol": 1.41, "RPBE": 0.91}}, "along [001]": {"carried_in_r²SCAN_by": "Cl as an interstitial, or on a site beside an interstitial Ag atom", "activation_energy_eV": {"r²SCAN": 0.63, "PBEsol": 0.67, "RPBE": 0.61}}, "along [1-30]": {"carried_in_r²SCAN_by": "Cl as an interstitial, or on a site beside an interstitial Ag atom", "activation_energy_eV": {"r²SCAN": 0.86, "PBEsol": 1.01, "RPBE": 0.8}}, "segregation_energy_eV_negative_if_bound": {"r²SCAN": -0.65, "PBEsol": -0.67, "RPBE": -0.63}, "easiest_top_over_the_lowest_state_in_the_perfect_crystal_eV": {"r²SCAN": -0.02, "PBEsol": 0.0, "RPBE": -0.02}, "easiest_direction_less_the_perfect_crystal_eV": {"r²SCAN": -0.52, "PBEsol": -0.74, "RPBE": -0.31}, "agreement": "The methods agree on the sign. In r²SCAN, PBEsol and RPBE the activation energy is lower along the boundary. They span 0.43 eV, or 58% of the largest.", "with_the_segregation_energy_counted": {"about": "That difference plus the segregation energy is the change in the activation energy of the flux of Cl, while it's dilute and in equilibrium with the perfect crystal. A strongly bound one soon fills its sites, and then gains less.", "easiest_direction_less_the_perfect_crystal_eV": {"r²SCAN": -1.17, "PBEsol": -1.41, "RPBE": -0.93}, "agreement": "The methods agree on the sign. In r²SCAN, PBEsol and RPBE that flux has a lower activation energy along the boundary. They span 0.48 eV, or 34% of the largest."}, "log10_rates": {"about": "The common logarithm of (kT/h) exp(−E/kT), per second, with that activation energy as E. The prefactor is assumed, and entropies and correlation are left out, so it may be off by a few powers of ten.", "at_100_C": {"easiest direction": {"r²SCAN": 4.4, "PBEsol": 3.8, "RPBE": 4.7, "spread": 0.9}, "perfect crystal": {"r²SCAN": -2.6, "PBEsol": -6.2, "RPBE": 0.6, "spread": 6.8}}, "at_400_C": {"easiest direction": {"r²SCAN": 8.4, "PBEsol": 8.1, "RPBE": 8.6, "spread": 0.5}, "perfect crystal": {"r²SCAN": 4.5, "PBEsol": 2.6, "RPBE": 6.3, "spread": 3.7}}}}, "structures": {"of": "Cl as an interstitial, or on a site beside an interstitial Ag atom, at the boundary, relaxed in r²SCAN", "cell_A": [[8.2101, 6.4907, 0.0], [-8.2101, 6.4907, 0.0], [0.0, 0.0, 26.7494]], "boundary_at_z_A": 13.37, "symbols": "Ag Ag Ag Ag Ag Ag Ag Ag Ag Ag Ag Ag Ag Ag Ag Ag Ag Ag Ag Ag Ag Ag Ag Ag Ag Ag Ag Ag Ag Ag Ag Ag Ag Ag Ag Ag Ag Ag Ag Ag Ag Ag Ag Ag Ag Ag Ag Ag Ag Ag Ag Ag Ag Ag Ag Ag Ag Ag Ag Ag Ag Ag Ag Ag Ag Ag Ag Ag Ag Ag Ag Ag Ag Ag Ag Ag Ag Ag Ag Ag Ag Ag Ag Ag Ag Ag Ag Ag Ag Ag Ag Ag Ag Ag Ag Ag Ag Ag Ag Ag Ag Ag Ag Ag Ag Ag Ag Ag Ag Ag Ag Ag Ag Ag Ag Ag Ag Ag Ag Ag Ag Ag Ag Ag Ag Ag Ag Ag Ag Ag Ag Ag Ag Ag Ag Ag Ag Ag Ag Ag Ag Ag Ag Ag Ag Ag Ag Ag Ag Ag Ag Ag Ag Ag Ag Ag Ag Ag Ag Ag Cl", "lowest_form_A": [[-3.08, 10.75, 0.0], [-1.03, 8.63, 0.0], [-3.08, 6.84, 1.32], [-1.03, 11.35, 1.8], [-1.03, 11.35, 24.95], [-3.08, 6.84, 25.42], [1.03, 4.26, 0.0], [3.08, 2.14, 0.0], [1.03, 0.36, 1.32], [3.08, 4.86, 1.8], [3.08, 4.86, 24.95], [1.03, 0.36, 25.42], [1.03, 10.75, 0.0], [3.08, 8.63, 0.0], [1.03, 6.84, 1.32], [3.08, 11.35, 1.8], [3.08, 11.35, 24.95], [1.03, 6.84, 25.42], [5.13, 10.75, 0.0], [7.18, 8.63, 0.0], [5.13, 6.84, 1.32], [7.18, 11.35, 1.8], [7.18, 11.35, 24.95], [5.13, 6.84, 25.42], [-3.07, 9.41, 2.41], [-1.02, 7.52, 3.1], [-3.07, 12.0, 3.77], [-1.01, 10.08, 4.4], [-3.06, 8.15, 5.02], [-1.0, 12.69, 5.69], [-3.05, 10.74, 6.35], [-1.0, 8.8, 6.99], [-3.06, 6.88, 7.6], [-0.96, 11.42, 8.31], [-3.03, 9.47, 8.94], [-0.99, 7.53, 9.58], [-3.1, 12.11, 10.06], [-0.9, 10.07, 10.91], [-3.05, 8.24, 11.56], [0.87, 12.96, 13.04], [-1.06, 8.6, 13.42], [-1.11, 12.55, 14.86], [-3.14, 7.96, 15.2], [-1.08, 9.93, 15.88], [-3.14, 11.88, 16.58], [-1.06, 7.37, 17.19], [-3.1, 9.3, 17.83], [-1.05, 11.27, 18.47], [-3.09, 6.74, 19.14], [-1.04, 8.69, 19.77], [-3.09, 10.64, 20.41], [-1.03, 12.6, 21.06], [-3.08, 8.07, 21.73], [-1.04, 10.02, 22.36], [-3.08, 11.96, 22.98], [-1.03, 7.48, 23.64], [-3.08, 9.39, 24.34], [1.03, 2.92, 2.42], [3.08, 1.02, 3.11], [1.03, 5.51, 3.76], [3.1, 3.6, 4.39], [1.04, 1.65, 5.03], [3.09, 6.2, 5.69], [1.04, 4.27, 6.3], [3.11, 2.32, 6.97], [1.05, 0.37, 7.64], [3.08, 4.91, 8.28], [1.04, 3.01, 8.81], [3.12, 1.07, 9.57], [1.02, 5.49, 10.26], [3.19, 3.67, 10.93], [1.04, 1.98, 11.32], [3.08, 6.18, 12.04], [2.93, 2.12, 13.36], [1.06, 4.42, 13.23], [3.06, 6.04, 14.72], [0.98, 1.56, 15.34], [3.02, 3.46, 15.88], [1.0, 5.38, 16.55], [3.06, 0.88, 17.21], [1.01, 2.84, 17.87], [3.05, 4.78, 18.49], [1.01, 0.24, 19.13], [3.07, 2.2, 19.79], [1.01, 4.16, 20.43], [3.06, 6.12, 21.07], [1.02, 1.58, 21.73], [3.07, 3.54, 22.36], [1.02, 5.47, 22.99], [3.08, 0.99, 23.64], [1.02, 2.9, 24.34], [1.03, 9.41, 2.42], [3.08, 7.51, 3.1], [1.04, 12.0, 3.77], [3.08, 10.08, 4.39], [1.03, 8.14, 5.03], [3.09, 12.69, 5.7], [1.04, 10.74, 6.34], [3.07, 8.8, 6.98], [1.03, 6.86, 7.64], [3.08, 11.4, 8.3], [1.05, 9.48, 8.96], [3.06, 7.54, 9.58], [1.09, 12.12, 10.28], [3.06, 10.09, 10.97], [1.03, 8.13, 11.62], [3.38, 12.61, 12.03], [3.15, 8.62, 13.41], [1.07, 10.4, 13.86], [3.08, 12.47, 14.72], [1.02, 7.94, 15.24], [3.1, 9.93, 15.9], [1.01, 11.86, 16.54], [3.07, 7.38, 17.21], [1.01, 9.31, 17.83], [3.06, 11.27, 18.47], [1.01, 6.74, 19.13], [3.06, 8.69, 19.78], [1.01, 10.64, 20.41], [3.07, 12.6, 21.06], [1.01, 8.07, 21.72], [3.06, 10.03, 22.36], [1.02, 11.95, 22.98], [3.07, 7.48, 23.64], [1.02, 9.39, 24.34], [5.13, 9.41, 2.41], [7.19, 7.51, 3.1], [5.13, 12.0, 3.78], [7.19, 10.09, 4.39], [5.13, 8.15, 5.02], [7.19, 12.69, 5.68], [5.13, 10.74, 6.35], [7.19, 8.81, 6.95], [5.15, 6.88, 7.58], [7.21, 11.41, 8.26], [5.12, 9.43, 8.92], [7.21, 7.55, 9.57], [5.17, 12.03, 10.1], [7.11, 10.14, 10.9], [5.15, 8.24, 11.53], [7.1, 12.64, 12.04], [7.28, 8.79, 13.37], [5.17, 10.73, 13.45], [7.18, 12.48, 14.71], [5.16, 8.07, 15.22], [7.16, 9.97, 15.89], [5.12, 11.88, 16.54], [7.14, 7.4, 17.26], [5.12, 9.33, 17.86], [7.16, 11.27, 18.48], [5.11, 6.74, 19.16], [7.17, 8.7, 19.81], [5.12, 10.65, 20.43], [7.17, 12.61, 21.06], [5.12, 8.08, 21.74], [7.17, 10.03, 22.37], [5.12, 11.96, 22.99], [7.18, 7.48, 23.64], [5.13, 9.39, 24.34], [-3.29, 10.5, 13.84], [-1.81, 12.15, 12.35]], "top_of_the_easiest_route_A": [[-3.08, 10.75, 0.0], [-1.03, 8.63, 0.0], [-3.08, 6.84, 1.32], [-1.03, 11.35, 1.8], [-1.03, 11.35, 24.95], [-3.08, 6.84, 25.42], [1.03, 4.26, 0.0], [3.08, 2.14, 0.0], [1.03, 0.36, 1.32], [3.08, 4.86, 1.8], [3.08, 4.86, 24.95], [1.03, 0.36, 25.42], [1.03, 10.75, 0.0], [3.08, 8.63, 0.0], [1.03, 6.84, 1.32], [3.08, 11.35, 1.8], [3.08, 11.35, 24.95], [1.03, 6.84, 25.42], [5.13, 10.75, 0.0], [7.18, 8.63, 0.0], [5.13, 6.84, 1.32], [7.18, 11.35, 1.8], [7.18, 11.35, 24.95], [5.13, 6.84, 25.42], [-3.07, 9.39, 2.41], [-1.02, 7.47, 3.11], [-3.07, 11.95, 3.76], [-1.02, 10.02, 4.4], [-3.07, 8.07, 5.03], [-1.02, 12.61, 5.67], [-3.08, 10.64, 6.34], [-1.02, 8.67, 6.99], [-3.1, 6.72, 7.62], [-1.01, 11.26, 8.24], [-3.1, 9.28, 8.91], [-1.01, 7.28, 9.52], [-3.08, 11.92, 10.08], [-1.0, 9.69, 10.72], [-3.15, 7.99, 11.63], [0.6, 13.03, 13.64], [-1.03, 8.63, 13.34], [-2.23, 12.89, 14.07], [-3.09, 8.12, 15.17], [-1.06, 10.19, 15.67], [-3.04, 12.05, 16.58], [-1.03, 7.52, 17.14], [-3.04, 9.45, 17.79], [-1.02, 11.4, 18.43], [-3.08, 6.86, 19.12], [-1.03, 8.79, 19.75], [-3.07, 10.74, 20.39], [-1.02, 12.69, 21.04], [-3.08, 8.14, 21.72], [-1.03, 10.08, 22.35], [-3.08, 12.01, 22.97], [-1.03, 7.52, 23.66], [-3.08, 9.41, 24.33], [1.03, 2.9, 2.41], [3.08, 0.98, 3.11], [1.03, 5.46, 3.76], [3.09, 3.53, 4.38], [1.03, 1.58, 5.01], [3.08, 6.11, 5.68], [1.04, 4.16, 6.32], [3.08, 2.2, 6.96], [1.02, 0.26, 7.6], [3.08, 4.78, 8.28], [1.04, 2.87, 8.88], [3.06, 0.91, 9.56], [1.08, 5.39, 10.27], [3.13, 3.49, 10.93], [0.95, 1.66, 11.39], [3.21, 6.03, 12.06], [2.83, 2.06, 13.37], [1.11, 4.47, 13.4], [3.16, 6.15, 14.75], [1.01, 1.92, 15.44], [3.15, 3.62, 15.86], [1.06, 5.54, 16.51], [3.09, 1.03, 17.19], [1.05, 3.02, 17.93], [3.1, 4.93, 18.47], [1.0, 0.37, 19.08], [3.1, 2.31, 19.77], [1.04, 4.28, 20.44], [3.08, 6.21, 21.06], [1.03, 1.66, 21.7], [3.09, 3.6, 22.35], [1.03, 5.52, 22.99], [3.08, 1.02, 23.64], [1.03, 2.92, 24.33], [1.02, 9.39, 2.41], [3.08, 7.48, 3.1], [1.03, 11.95, 3.76], [3.08, 10.02, 4.38], [1.03, 8.07, 5.03], [3.08, 12.6, 5.69], [1.03, 10.64, 6.33], [3.09, 8.68, 6.97], [1.05, 6.72, 7.63], [3.08, 11.27, 8.29], [1.08, 9.28, 8.91], [3.11, 7.39, 9.59], [1.02, 11.91, 10.13], [3.06, 9.96, 10.94], [1.1, 7.97, 11.64], [2.98, 12.51, 12.03], [3.3, 8.55, 13.36], [1.31, 10.39, 13.47], [3.15, 12.61, 14.73], [1.03, 8.09, 15.15], [2.95, 10.12, 15.85], [0.91, 12.09, 16.4], [3.06, 7.55, 17.2], [0.96, 9.47, 17.76], [3.01, 11.41, 18.43], [1.02, 6.87, 19.11], [3.04, 8.82, 19.77], [1.0, 10.74, 20.39], [3.06, 12.69, 21.04], [1.02, 8.14, 21.72], [3.06, 10.09, 22.36], [1.02, 12.01, 22.97], [3.08, 7.52, 23.65], [1.02, 9.41, 24.33], [5.13, 9.39, 2.4], [7.18, 7.48, 3.1], [5.13, 11.95, 3.77], [7.18, 10.04, 4.38], [5.13, 8.07, 5.01], [7.18, 12.6, 5.7], [5.12, 10.64, 6.34], [7.18, 8.72, 6.93], [5.14, 6.76, 7.58], [7.18, 11.27, 8.27], [5.12, 9.33, 8.93], [7.18, 7.43, 9.49], [5.09, 11.9, 10.25], [7.17, 10.04, 10.86], [5.26, 8.07, 11.52], [7.18, 12.55, 12.03], [7.23, 8.97, 13.44], [5.1, 10.89, 13.31], [7.16, 12.61, 14.69], [5.12, 8.51, 15.38], [7.2, 10.19, 15.98], [5.12, 12.01, 16.55], [7.15, 7.54, 17.14], [5.1, 9.51, 17.93], [7.19, 11.44, 18.51], [5.13, 6.88, 19.13], [7.18, 8.81, 19.78], [5.11, 10.77, 20.43], [7.18, 12.7, 21.08], [5.12, 8.16, 21.72], [7.18, 10.09, 22.36], [5.12, 12.01, 22.98], [7.18, 7.51, 23.64], [5.13, 9.41, 24.33], [-3.42, 10.44, 13.48], [-1.13, 11.88, 12.01]]}, "run_times": ["search for forms and paths on the learned potential PET-MAD, 23 runs (107 to 161 atoms): 2 to 982 s each on 8 vCPUs (AMD EPYC, Intel Xeon).", "search for forms and paths on the learned potential PET-MAD, 2 runs (159 to 161 atoms): 4,639 to 8,278 s each on 16 vCPUs (AMD EPYC, Intel Xeon).", "force constants on the learned potential PET-MAD, from which DFT's optimiser starts, 24 runs (159 to 161 atoms): 43 to 245 s each on 8 vCPUs (AMD EPYC, Intel Xeon).", "r²SCAN relaxations of forms, paths and saddles in the DFT code, 30 runs (159 to 161 atoms): 10 to 99 s each on one H100.", "r²SCAN single point, with a search for lower electronic states, in the DFT code, 30 runs (107 to 161 atoms): 31 to 49 s each on one H100.", "PBEsol stresses of the perfect crystal, for its lattice, in the DFT code (1 atoms): 7 s on 16 vCPUs (AMD EPYC).", "PBEsol single point, with a search for lower electronic states, in the DFT code, 16 runs (107 to 161 atoms): 20 to 33 s each on one H100.", "RPBE stresses of the perfect crystal, for its lattice, in the DFT code (1 atoms): 5 s on 16 vCPUs (AMD EPYC).", "RPBE single point, with a search for lower electronic states, in the DFT code, 16 runs (107 to 161 atoms): 13 to 31 s each on one H100.", "r²SCAN single point, with a search for lower electronic states, in the DFT code, 2 runs (108 to 160 atoms): 186 to 628 s each on 16 vCPUs (AMD EPYC).", "RPBE single point, with a search for lower electronic states, in the DFT code (160 atoms): 28 s on one H200.", "r²SCAN relaxations of forms, paths and saddles in the DFT code, 8 runs (107 to 109 atoms): 169 to 2,006 s each on 8 vCPUs (AMD EPYC 9755).", "PBEsol single point, with a search for lower electronic states, in the DFT code (108 atoms): 23 s on one H200."]}